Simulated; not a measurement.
{"property": "binding of a point defect to a dislocation", "host": "Mo", "host_structure": "bcc", "dislocation": "1/2⟨111⟩ 71° mixed dislocation", "burgers_vector": "1/2⟨111⟩, 2.71 Å long", "line": "⟨111⟩", "glide_plane": "{110}", "defect": "Fe in place of Mo", "series": ["Substitutes for Mo, and its vacancy, at the 1/2⟨111⟩ 71° mixed dislocation in Mo, by defect", "Fe in place of Mo at the dislocations of Mo, by dislocation", "Substitutional Fe at the 1/2⟨111⟩ 71° mixed dislocation in bcc elements, by host"], "definition": "The defect's energy in the perfect crystal less that at its best place found at the core, each over the same cell without it, so that a positive value means attraction. The defect is defined by the atoms added and removed, and may take any shape.", "cell": "A periodic cell of 609 atoms, 8.1 Å long along the line, has two straight dislocations of opposite sign. Each lies 22 Å from the nearest other, and the cell was strained to cancel its mean normal stresses across the line, which leaves shear stresses of up to 0.6 GPa. One dislocation takes the defect.", "method": "Plane-wave PAW DFT in our DFT code, at 0 K, with no vibrations or spin–orbit coupling. Every run has a cutoff of 330 eV (the middle of its fade, and below the program's default for many elements) and Gaussian smearing of 0.25 eV. PBEsol relaxed the structures, at its own lattice. The values in r²SCAN and RPBE are single points on those, scaled to each one's own volume. Each supercell's energy follows our DFT code's search for lower electronic states, magnetic ones included. The reference is a perfect supercell of 216 atoms with the same length along the line. Forces are under 0.02 eV/Å, with the atoms over 11 Å across the line from the defect held, on a 1×1×2 k-mesh that is shifted by a quarter step. Half-shifted meshes of 1×2×6 and 3×3×8 in the two cells, run from the same moments with no new search, change PBEsol's binding by +0.03 eV, which is added to each method's value. They also decide between places within 0.08 eV.", "search": "At the core the learned potential PET-OMat made 33 relaxations, from unlike sites and from random leaps. DFT relaxed 5 structures: the lowest of those and some sites picked for their strain or bonding. The perfect crystal was searched likewise, with 1 in DFT.", "known_errors": "This kind of calculation narrowly missed its check against measurements. r²SCAN gave 9 of 13 bindings within a factor of 1.5 (median error 18%), while H in Al, N in Fe, O in Ta and Ag in Al were 36 to 70% too weak. Differences between like cases had 13 of 16 signs right, but a median error of 53%, where 50% was allowed. That covers only the hosts Al, Fe, Ni, Cu, Ag, Ta and W. In a test with embedded-atom potentials, this cell bound a vacancy 9% more strongly in W and 9% more strongly in Fe than a cell over twice as wide. In 5 DFT repeats, a line at least half as long again changed the binding by 0.015 eV (3%) on average. In 11 random cases, a search twice as wide and from another seed changed none by over 0.03 eV (3%). On nine bindings in Al, Cu, Mo and W, eight of them in smaller cells, r²SCAN in VASP differed by 0.012 eV (2%) on average, and by at most 0.035 eV (9%). On 27 in Al, Nb and Ta it differed by 0.029 eV (4%) on average, and most for Fe, whose moments differed too: by 0.12 eV (14%) in Ta, and by 0.23 eV in Nb, where our DFT code found no binding. In 58 tests of r²SCAN, PBEsol and RPBE on small cells, these settings gave forces within 0.5% of those at 600 eV with the default cores.", "binding_energy_eV": {"PBEsol": 1.04, "r²SCAN": 0.73, "RPBE": 0.82}, "agreement": "All find attraction. They span 0.31 eV, or 36% of their mean size.", "by_place": {"about": "PBEsol's binding at each unlike place that it relaxed, on the relaxations' mesh, plus the finer meshes' change of the best place's binding. So the other rows can be 0.1 eV off.", "columns": ["x from the core's middle (Å)", "y", "the clean site's volume (% over the crystal's)", "nearest atoms", "binding (eV)"], "rows": [[-1.2, -0.7, -3.4, "12 Mo at 2.37–2.96 Å", 1.04], [1.2, -0.7, -3.1, "11 Mo at 2.37–2.96 Å", 1.01], [0.0, -2.8, -4.9, "14 Mo at 2.57–3.08 Å", 0.38], [-1.5, 1.9, 12.4, "11 Mo at 2.59–3.20 Å", 0.06], [-18.5, 0.2, 0.0, "14 Mo at 2.70–3.10 Å", 0.04, "between the dislocations"]]}, "structures_in_PBEsol": {"about": "Of the main states. Atoms are given in Å from the guest, with z along the line, and at the core y normal to {110}. The crystal's nearest neighbours are 2.71 Å apart. A Löwdin charge depends on its basis, and suits only a comparison of the two places.", "clean_core": {"atoms_unlike_the_crystal's_by_common_neighbour_analysis_in_2.71_ang_of_line": {"other": 4}}, "at_the_core": {"ang_from_the_core's_middle": 1.4, "side": "the extra half-plane's (compressed)", "clean_site's_Voronoi_volume_percent_over_the_crystal's": -3.4, "nearest_atoms": "12 Mo at 2.37–2.96 Å", "ang_off_its_site": 0.19, "host_atoms_that_moved_over_0.3_bonds": 0, "Lowdin_charge_e": 0.34, "moment_added_to_the_cell_muB": 1.0, "guest's_Hirshfeld_moment_muB": 0.87, "atoms": ["Fe 0.00 0.00 0.00", "Mo 2.21 0.28 0.82", "Mo -2.22 0.38 -0.80", "Mo -1.23 -1.99 0.95", "Mo 1.20 -2.05 -0.93", "Mo 0.04 0.19 2.68", "Mo 0.03 0.16 -2.68", "Mo -0.20 2.50 1.21", "Mo -0.23 2.47 -1.43", "Mo 2.28 0.22 -1.81", "Mo -1.23 -1.99 -1.75", "Mo -2.26 0.34 1.85", "Mo 1.20 -2.04 1.77", "Mo 2.86 2.60 -0.29", "Mo -3.06 2.66 0.22"]}, "in_the_perfect_crystal": {"nearest_atoms": "14 Mo at 2.70–3.10 Å", "ang_off_its_site": 0.0, "host_atoms_that_moved_over_0.3_bonds": 0, "Lowdin_charge_e": 0.5, "moment_added_to_the_cell_muB": 3.0, "guest's_Hirshfeld_moment_muB": 2.34, "atoms": ["Fe 0.00 0.00 0.00", "Mo -1.27 -2.20 0.90", "Mo 1.27 2.20 -0.90", "Mo -2.55 0.00 -0.90", "Mo 2.55 0.00 0.90", "Mo 1.27 -2.21 -0.90", "Mo 0.00 0.00 -2.70", "Mo -1.27 2.21 0.90", "Mo 0.00 0.00 2.70", "Mo 1.26 -2.18 1.79", "Mo -1.26 2.18 -1.79", "Mo -1.26 -2.18 -1.79", "Mo 2.52 0.00 -1.79", "Mo 1.26 2.19 1.79", "Mo -2.52 0.00 1.79"]}}, "run_times": ["PBEsol relaxation of the host alone in the dipole's cell, with a search for lower electronic states, in our DFT code (609 atoms): 175 s on one H200.", "a search of a defect's sites and shapes, with the learned potential PET-OMat, 2 runs (216 to 609 atoms): 94 to 96 s each on 16 vCPUs (AMD EPYC).", "PBEsol relaxation of the defect in the dipole's cell, with a search for lower electronic states, in our DFT code, 5 runs (609 atoms): 153 to 251 s each on one H100.", "PBEsol single point of the host alone in the dipole's cell, on a finer mesh, in our DFT code (609 atoms): 38 s on one H200.", "PBEsol single point of the defect in the dipole's cell, on a finer mesh, in our DFT code, 2 runs (609 atoms): 107 to 112 s each on one H100.", "r²SCAN single point of the defect in the dipole's cell, with a search for lower electronic states, in our DFT code (609 atoms): 147 s on one H100.", "r²SCAN single point of the host alone in the dipole's cell, with a search for lower electronic states, in our DFT code (609 atoms): 256 s on one H100.", "RPBE single point of the defect in the dipole's cell, with a search for lower electronic states, in our DFT code (609 atoms): 126 s on one H100.", "RPBE single point of the host alone in the dipole's cell, with a search for lower electronic states, in our DFT code (609 atoms): 140 s on one H200.", "PBEsol relaxation of the host alone in the perfect supercell, with a search for lower electronic states, in our DFT code (216 atoms): 694 s on 16 vCPUs (AMD EPYC).", "PBEsol relaxation of the defect in the perfect supercell, with a search for lower electronic states, in our DFT code (216 atoms): 1,117 s on 16 vCPUs (AMD EPYC).", "PBEsol single point of the host alone in the perfect supercell, on a finer mesh, in our DFT code (216 atoms): 24 s on one H100.", "PBEsol single point of the defect in the perfect supercell, on a finer mesh, in our DFT code (216 atoms): 51 s on one H100.", "r²SCAN single point of the defect in the perfect supercell, with a search for lower electronic states, in our DFT code (216 atoms): 1,177 s on 16 vCPUs (AMD EPYC).", "r²SCAN single point of the host alone in the perfect supercell, with a search for lower electronic states, in our DFT code (216 atoms): 1,395 s on 16 vCPUs (AMD EPYC).", "RPBE single point of the defect in the perfect supercell, with a search for lower electronic states, in our DFT code (216 atoms): 772 s on 16 vCPUs (AMD EPYC).", "RPBE single point of the host alone in the perfect supercell, with a search for lower electronic states, in our DFT code (216 atoms): 748 s on 16 vCPUs (AMD EPYC)."]}